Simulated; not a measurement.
{"material": "Fd-3m HfW₂(111) on Fddd Ag₂SeO₄(001)", "family": "metals on semiconductors and insulators", "design": {"substrate": "Ag2SeO4", "film": "HfW2", "fit": 1}, "method": "One abrupt interface between two stoichiometric slabs in vacuum, at 0 K, with the film strained to the substrate. Indices are on the axes of each space group's standard setting. Each crystal was relaxed beforehand in r²SCAN+rVV10 in VASP. The learned potential PET-MAD ranked its faces and endings, and with D3 chose the arrangement, and but for magnetic metals and some other magnets set the film's thinning and inner displacements and each slab's far face, which DFT holds as they are. r²SCAN+rVV10 in our DFT code (PAW, 480 eV, dipole correction) relaxed up to 6 Å on each side of the interface, and the same atoms of each slab alone, for up to three pairs of endings. The values are those of the pair with the highest work of separation less the cost of its two cuts, which is the potential's less what the bare slabs gain in DFT. Band edges are those of the unstrained bulk crystals in HSE06, plus any spin–orbit shift from r²SCAN in VASP, lined up by the atoms' potentials in each slab's middle, and followed to the interface along any field there.", "check_against_measurements": {"summary": "The barriers were compared with published measurements on 249 pairs, whatever face was measured and with a pair's two barriers related by its measured gap, and were 0.45 eV off for electrons and 0.53 for holes (root mean square), with the largest misses on wide gaps. Their differences between two substrates under one metal beat predicting none, though for electrons only narrowly without the gaps of over 5 eV, but those between two metals on one substrate didn't: they were 0.44 eV off against 0.38, though 70% of those measured at 0.2 eV or more had the right sign. The works were compared with those of 62 pairs, mostly from liquid drops on ceramics or glass and then raised by 28% (the median by which the solid metals' calculated surface energies exceed their liquids' measured surface tensions), and were 0.76 J/m² too high on average, most of all on nitrides, SiC and diamond, and their differences were worse than predicting none (1.04 against 0.54 J/m²). The dipole is unchecked. Where two metals' barriers were calculated to differ by 0.65 eV or more, the measured difference was typically a third of that, so a ranking of metals is the calculation's, and may not hold in real contacts. The 25 electron barriers that were calculated at 0.6 eV or less, with 1.5 eV or more for holes, were 0.5 eV too low on average. About a fifth of the library was added after this comparison: most of its magnets, ordered alloys and semimetals, every crystal of over 24 atoms, and those with Pr, Nd or a noble gas. Eleven electron barriers with those metals, seven of them Cr's, were then 0.77 eV off, or 0.43 without Cr on BN, which was 2.2 eV too low. Three more were stopped unfinished.", "properties": {"electron barrier": {"bar": "missed, with an error in a change of substrate of 0.63 eV, against a bar of 0.40 and 1.31 for predicting no change", "least_change_taken_as_resolved": "0.65 eV"}, "hole barrier": {"bar": "missed, with an error in a change of substrate of 0.80 eV, against a bar of 0.40 and 1.71 for predicting no change", "least_change_taken_as_resolved": "0.8 eV"}}, "failed": {"a barrier's change between two metals on one substrate": "an error of 0.44 eV, against a bar of 0.40 and 0.38 for predicting no change", "work of separation": "an error in a change of 1.04 J/m², against a bar of 0.45 and 0.54 for predicting no change"}}, "known_limit": "Against measurements of liquid metals on crystals with a gap, this method's works of separation did worse than predicting no change. They are those of ideal, clean faces, and can be many times the measured ones, above all on diamond, SiC and nitrides. Our DFT code often warns that a k-mesh, which is shifted off Γ, lacks the crystal's symmetry. For 107 bulk crystals with that warning, the HSE06 gaps were within 0.1 eV of VASP's. Its effect on the slabs is untested.", "warnings": ["Nothing tests how far the two crystals would react in time, or whether this interface could be grown. Other faces, endings or oxygen contents can give very different values."], "caution": "Some of these results are doubtful; see the notes after them.", "substrate": {"formula": "Ag2SeO4", "space_group": "Fddd", "lattice_lengths_A": [5.957, 10.39, 12.924], "face": "(001)", "cells_in_the_ending": 1, "outer_planes_before_relaxing": "O₂, Ag₂Se at 1.0 Å, O₂ at 1.9 Å", "on_the_relaxed_bare_face": "each element's outermost atom lies at a depth of 0.0 Å for O, 0.9 Å for Se and 1.0 Å for Ag", "hse06_gap_eV": 2.03, "r2scan_rvv10_gap_without_spin_orbit_coupling_eV": 0.72, "spin_orbit_coupling_included": true, "bare_ionisation_energy_eV": 7.26, "bare_electron_affinity_eV": 5.22}, "film": {"formula": "HfW2", "space_group": "Fd-3m", "lattice_lengths_A": [7.558, 7.558, 7.558], "face": "(111)", "cells_in_the_ending": 1, "outer_planes_before_relaxing": "Hf, W at 0.5 Å, Hf at 1.1 Å, W₃ at 2.7 Å", "on_the_relaxed_bare_face": "each element's outermost atom lies at a depth of 0.0 Å for Hf and 0.4 Å for W", "note": "The lattice lengths are the unstrained crystal's, and the bare levels the strained film's.", "bare_work_function_eV": 3.89}, "fit": "4 cells of HfW₂(111) on 3 of Ag₂SeO₄(001), with [1-10] along [310], in 92.8 Å² and 219 atoms; the film is strained by −2.8% and −3.5% in the plane and +2.1% along its normal", "values": {"electron_barrier_eV": 0.34, "hole_barrier_eV": 1.7, "work_of_separation_J_per_m2": 5.84, "shortest_distance_across_A": 1.92, "interface_dipole_eV": -1.67}, "standard_errors": {"electron_barrier_eV": 0.2, "hole_barrier_eV": 0.2, "interface_dipole_eV": 0.2}, "definitions": {"electron_barrier_eV": "The substrate's conduction edge less the Fermi level.", "hole_barrier_eV": "The Fermi level less the substrate's valence edge.", "work_of_separation_J_per_m2": "The energy to part the interface into two relaxed slabs, with the film still strained.", "shortest_distance_across_A": "The shortest distance between an atom of the substrate and one of the film.", "interface_dipole_eV": "How far joining raises the film's levels against the substrate's, from where a common vacuum level puts them.", "standard_errors": "Rough allowances for tied endings, a field in a slab, charge in r²SCAN's bands or a semimetal's gap on the k-mesh. They aren't statistical, and leave out the method's own error."}, "search": ["the learned potential PET-MAD, with D3's dispersion, relaxed 30 placings of 3 pairs of endings, and has a work of separation of 5.57 J/m² for this one", "Ag₂SeO₄ ends, before relaxing and in one cell of its face, in O₂, Ag₂Se at 1.0 Å, O₂ at 1.9 Å", "HfW₂ ends, before relaxing and in one cell of its face, in Hf, W at 0.5 Å, Hf at 1.1 Å, W₃ at 2.7 Å"], "other_endings": [], "bonding": "shortest distance across 1.92 Å (Hf–O, the film's atom first); contacts within 1.17 times their covalent radii and 0.7 Å of both atoms' shortest: Hf–O 14.0 per nm² at 1.92–2.19 Å, W–O 6.5 per nm² at 1.96–2.02 Å, W–Se 1.1 per nm² at 2.65 Å, Hf–Se 1.1 per nm² at 2.85 Å", "structure": {"cell_A": [[-8.936, -5.195, 0.0], [8.936, -5.195, 0.0], [0.0, 0.0, 48.0]], "symbols": "O O Ag Ag Se O O O O Ag Ag Se O O O O Ag Ag Se O O O O Ag Ag Se O O O O Ag Ag Se O O O O Ag Ag Se O O O O Ag Ag Se O O O O Ag Ag Se O O O O Ag Ag Se O O O O Ag Ag Se O O O O Ag Ag Se O O O O Ag Ag Se O O O O Ag Ag Se O O O O Ag Ag Se O O O O Ag Ag Se O O O O Ag Ag Se O O O O Ag Ag Se O O O O Ag Ag Se O O O O Ag Ag Se O O O O Ag Ag Se O O O O Ag Ag Se O O W W W Hf W Hf W W W Hf W Hf W W W Hf W Hf W W W Hf W Hf W W W Hf W Hf W W W Hf W Hf W W W Hf W Hf W W W Hf W Hf W W W Hf W Hf W W W Hf W Hf W W W Hf W Hf W W W Hf W Hf", "substrate_atoms": 147, "positions_from_the_learned_potential_A": [[-0.94, -1.01, 6.78], [-2.04, -4.16, 6.79], [-2.9, -1.85, 7.78], [-0.07, -3.32, 7.78], [-2.98, -5.19, 7.68], [2.0, -4.21, 8.63], [3.96, -6.17, 8.62], [-0.55, -3.58, 10.11], [-2.44, -1.61, 10.11], [4.42, -5.93, 10.97], [1.54, -4.46, 10.97], [-1.49, -2.6, 11.05], [-0.55, -1.6, 11.99], [-2.43, -3.59, 11.99], [5.02, -6.19, 13.31], [0.94, -4.2, 13.31], [-0.0, -1.89, 14.27], [-2.98, -3.3, 14.27], [-0.0, -5.2, 14.27], [-0.94, -4.2, 15.22], [6.89, -6.19, 15.22], [-3.53, -3.59, 16.54], [0.55, -1.6, 16.54], [7.45, -5.9, 17.5], [-1.49, -4.49, 17.5], [-4.47, -2.6, 17.5], [5.4, -6.8, 18.45], [0.55, -3.59, 18.45], [-0.94, -0.99, 19.77], [-2.04, -4.2, 19.77], [-2.98, -1.89, 20.73], [0.0, -3.3, 20.73], [-2.98, -5.2, 20.73], [2.04, -4.2, 21.69], [3.91, -6.19, 21.69], [-0.55, -3.59, 23.0], [-2.43, -1.6, 23.0], [4.46, -5.74, 23.86], [1.66, -4.37, 24.04], [-1.49, -2.6, 23.92], [-0.39, -1.62, 24.74], [-2.43, -3.46, 24.99], [5.42, -5.86, 25.96], [1.64, -4.81, 26.43], [-0.43, -1.02, 26.91], [-3.58, -2.21, 27.85], [-0.02, -4.45, 26.69], [-0.98, -2.38, 29.24], [6.88, -5.32, 29.23], [-3.92, -6.21, 6.78], [3.92, -4.16, 6.79], [3.05, -1.85, 7.78], [-3.05, -8.52, 7.78], [2.98, -5.19, 7.68], [-0.98, -9.4, 8.63], [0.98, -0.97, 8.62], [5.41, -3.58, 10.11], [-5.42, -6.8, 10.11], [-7.5, -5.93, 10.97], [7.49, -4.46, 10.97], [-4.47, -7.79, 11.05], [-3.53, -6.8, 11.99], [3.53, -3.59, 11.99], [-6.89, -6.19, 13.31], [6.89, -4.2, 13.31], [-2.98, -7.09, 14.27], [2.98, -3.3, 14.27], [5.96, -5.2, 14.27], [5.02, -4.2, 15.22], [-5.02, -6.19, 15.22], [2.43, -3.59, 16.54], [-2.43, -6.8, 16.54], [-4.47, -5.9, 17.5], [4.47, -4.49, 17.5], [1.49, -2.6, 17.5], [2.43, -1.6, 18.45], [-2.43, -8.79, 18.45], [-3.91, -6.19, 19.77], [3.91, -4.2, 19.77], [2.98, -1.89, 20.73], [-2.98, -8.5, 20.73], [2.98, -5.2, 20.73], [-0.94, -9.4, 21.69], [0.94, -0.99, 21.69], [5.4, -3.59, 23.0], [-5.4, -6.8, 23.0], [-7.3, -5.84, 23.94], [7.77, -4.52, 23.82], [-4.36, -7.66, 23.96], [-3.54, -6.46, 24.74], [3.65, -3.31, 25.05], [1.09, -2.34, 27.64], [-2.26, -8.65, 25.46], [-1.38, -7.27, 27.94], [3.28, -2.87, 27.39], [6.47, -4.68, 26.56], [5.38, -3.8, 27.66], [-3.39, -6.61, 29.28], [2.04, -6.21, 6.78], [0.94, -9.36, 6.79], [0.07, -7.04, 7.78], [2.9, -8.52, 7.78], [-0.0, -10.38, 7.68], [-3.96, -4.21, 8.63], [-2.0, -6.17, 8.62], [2.43, -8.78, 10.11], [0.54, -6.8, 10.11], [-1.54, -5.93, 10.97], [-4.42, -4.46, 10.97], [1.49, -7.79, 11.05], [2.43, -6.8, 11.99], [0.55, -8.79, 11.99], [-0.94, -6.19, 13.31], [-5.02, -4.2, 13.31], [2.98, -7.09, 14.27], [0.0, -8.5, 14.27], [-5.96, -5.2, 14.27], [-6.89, -4.2, 15.22], [0.94, -6.19, 15.22], [-0.55, -8.79, 16.54], [3.53, -6.8, 16.54], [1.49, -5.9, 17.5], [-7.45, -4.49, 17.5], [-1.49, -7.79, 17.5], [-0.55, -6.8, 18.45], [-5.4, -3.59, 18.45], [2.04, -6.19, 19.77], [0.94, -9.4, 19.77], [-0.0, -7.09, 20.73], [2.98, -8.5, 20.73], [0.0, 0.0, 20.73], [-3.91, -4.2, 21.69], [-2.04, -6.19, 21.69], [2.43, -8.79, 23.0], [0.55, -6.8, 23.0], [-1.38, -6.03, 24.05], [-4.45, -4.36, 24.02], [1.57, -7.74, 23.99], [2.62, -6.81, 24.83], [0.76, -8.77, 25.05], [-0.73, -5.95, 26.28], [-2.22, -4.18, 28.25], [3.2, -5.63, 27.7], [0.7, -8.96, 27.45], [-5.86, -5.38, 28.29], [2.42, -7.98, 29.19], [0.96, -5.08, 29.26], [7.49, -5.65, 41.21], [-1.46, -3.09, 41.21], [5.22, -6.96, 41.22], [-3.7, -4.36, 39.66], [-2.21, -1.77, 39.05], [-0.72, -4.36, 38.53], [-2.95, -3.07, 36.84], [-2.95, -5.66, 36.84], [-0.71, -1.77, 36.84], [-0.71, -4.36, 35.16], [-3.68, -4.36, 34.58], [-2.19, -1.78, 34.03], [-4.43, -5.66, 32.41], [-4.43, -3.08, 32.32], [-2.18, -4.37, 32.23], [-2.23, -1.68, 30.7], [-0.74, -9.46, 30.14], [-3.61, -4.54, 29.55], [3.02, -8.25, 41.21], [-5.93, -5.68, 41.21], [0.75, -9.55, 41.22], [0.77, -1.77, 39.66], [-6.68, -4.36, 39.05], [-5.18, -6.96, 38.53], [-7.42, -5.66, 36.84], [1.52, -3.06, 36.84], [-5.18, -4.36, 36.84], [-5.18, -6.96, 35.16], [0.77, -1.76, 34.59], [-6.66, -4.36, 34.07], [0.03, -3.09, 32.29], [0.02, -0.46, 32.34], [2.24, -1.76, 32.39], [-6.66, -4.34, 30.73], [3.78, -6.96, 30.16], [0.94, -1.65, 29.42], [3.02, -3.06, 41.21], [3.01, -5.68, 41.21], [0.75, -4.36, 41.22], [0.77, -6.96, 39.66], [2.26, -4.36, 39.05], [3.75, -6.96, 38.53], [1.52, -5.66, 36.84], [1.52, -8.26, 36.84], [3.75, -4.36, 36.84], [3.75, -6.96, 35.16], [0.79, -6.96, 34.63], [2.26, -4.35, 34.06], [0.07, -8.24, 32.42], [0.02, -5.64, 32.41], [2.28, -6.92, 32.43], [2.27, -4.36, 30.74], [-5.14, -7.05, 30.2], [0.78, -7.02, 29.77], [-1.45, -5.65, 41.21], [-1.46, -8.28, 41.21], [-3.71, -6.96, 41.22], [5.24, -4.36, 39.66], [-2.21, -6.96, 39.05], [-0.72, -9.56, 38.53], [-2.95, -8.26, 36.84], [5.99, -5.66, 36.84], [-0.71, -6.96, 36.84], [-0.71, -9.56, 35.16], [5.24, -4.36, 34.62], [-2.2, -6.95, 34.08], [4.52, -5.66, 32.4], [4.51, -3.07, 32.4], [6.75, -4.35, 32.44], [-2.15, -7.01, 30.83], [-0.68, -4.19, 29.81], [5.09, -4.45, 29.59]], "relaxed_positions_A": [[-0.94, -1.01, 6.78], [-2.04, -4.16, 6.79], [-2.9, -1.85, 7.78], [-0.07, -3.32, 7.78], [-2.98, -5.19, 7.68], [2.0, -4.21, 8.63], [3.96, -6.17, 8.62], [-0.55, -3.58, 10.11], [-2.44, -1.61, 10.11], [4.42, -5.93, 10.97], [1.54, -4.46, 10.97], [-1.49, -2.6, 11.05], [-0.55, -1.6, 11.99], [-2.43, -3.59, 11.99], [5.02, -6.19, 13.31], [0.94, -4.2, 13.31], [0.0, -1.89, 14.27], [-2.98, -3.3, 14.27], [0.0, -5.2, 14.27], [-0.94, -4.2, 15.22], [6.89, -6.19, 15.22], [-3.53, -3.59, 16.54], [0.55, -1.6, 16.54], [7.45, -5.9, 17.5], [-1.49, -4.49, 17.5], [-4.47, -2.6, 17.5], [5.4, -6.8, 18.45], [0.55, -3.59, 18.45], [-0.94, -0.99, 19.77], [-2.04, -4.2, 19.77], [-2.98, -1.89, 20.73], [0.0, -3.3, 20.73], [-2.98, -5.2, 20.73], [2.04, -4.2, 21.69], [3.91, -6.19, 21.69], [-0.55, -3.59, 23.0], [-2.43, -1.6, 23.0], [4.5, -5.75, 23.89], [1.87, -4.35, 23.99], [-1.49, -2.6, 23.93], [-0.42, -1.62, 24.76], [-2.43, -3.44, 24.99], [5.31, -5.66, 26.04], [1.72, -4.57, 26.29], [-0.54, -0.87, 26.91], [-3.54, -1.96, 27.89], [0.06, -4.36, 26.53], [-0.87, -2.23, 29.33], [7.02, -5.1, 29.26], [-3.92, -6.21, 6.78], [3.92, -4.16, 6.79], [3.05, -1.85, 7.78], [-3.05, -8.52, 7.78], [2.98, -5.19, 7.68], [-0.98, -9.4, 8.63], [0.98, -0.97, 8.62], [5.41, -3.58, 10.11], [-5.42, -6.8, 10.11], [-7.5, -5.93, 10.97], [7.49, -4.46, 10.97], [-4.47, -7.79, 11.05], [-3.53, -6.8, 11.99], [3.53, -3.59, 11.99], [-6.89, -6.19, 13.31], [6.89, -4.2, 13.31], [-2.98, -7.09, 14.27], [2.98, -3.3, 14.27], [5.96, -5.2, 14.27], [5.02, -4.2, 15.22], [-5.02, -6.19, 15.22], [2.43, -3.59, 16.54], [-2.43, -6.8, 16.54], [-4.47, -5.9, 17.5], [4.47, -4.49, 17.5], [1.49, -2.6, 17.5], [2.43, -1.6, 18.45], [-2.43, -8.79, 18.45], [-3.91, -6.19, 19.77], [3.91, -4.2, 19.77], [2.98, -1.89, 20.73], [-2.98, -8.5, 20.73], [2.98, -5.2, 20.73], [-0.94, -9.4, 21.69], [0.94, -0.99, 21.69], [5.4, -3.59, 23.0], [-5.4, -6.8, 23.0], [-7.3, -5.89, 23.98], [7.79, -4.58, 23.84], [-4.31, -7.62, 23.95], [-3.45, -6.37, 24.62], [3.75, -3.19, 25.13], [1.13, -1.99, 27.56], [-2.22, -8.57, 25.38], [-1.27, -7.18, 28.07], [3.32, -2.57, 27.45], [6.46, -4.51, 26.53], [5.52, -3.52, 27.65], [-3.34, -6.42, 29.33], [2.04, -6.21, 6.78], [0.94, -9.36, 6.79], [0.07, -7.04, 7.78], [2.9, -8.52, 7.78], [-0.0, -10.38, 7.68], [-3.96, -4.21, 8.63], [-2.0, -6.17, 8.62], [2.43, -8.78, 10.11], [0.54, -6.8, 10.11], [-1.54, -5.93, 10.97], [-4.42, -4.46, 10.97], [1.49, -7.79, 11.05], [2.43, -6.8, 11.99], [0.55, -8.79, 11.99], [-0.94, -6.19, 13.31], [-5.02, -4.2, 13.31], [2.98, -7.09, 14.27], [0.0, -8.5, 14.27], [-5.96, -5.2, 14.27], [-6.89, -4.2, 15.22], [0.94, -6.19, 15.22], [-0.55, -8.79, 16.54], [3.53, -6.8, 16.54], [1.49, -5.9, 17.5], [-7.45, -4.49, 17.5], [-1.49, -7.79, 17.5], [-0.55, -6.8, 18.45], [-5.4, -3.59, 18.45], [2.04, -6.19, 19.77], [0.94, -9.4, 19.77], [0.0, -7.09, 20.73], [2.98, -8.5, 20.73], [0.0, 0.0, 20.73], [-3.91, -4.2, 21.69], [-2.04, -6.19, 21.69], [2.43, -8.79, 23.0], [0.55, -6.8, 23.0], [-1.31, -6.02, 24.07], [-4.47, -4.29, 24.01], [1.56, -7.74, 23.99], [2.6, -6.79, 24.82], [0.76, -8.73, 25.07], [-0.59, -5.91, 26.31], [-1.84, -4.38, 28.66], [3.26, -5.3, 27.78], [0.8, -8.98, 27.72], [-5.71, -5.08, 28.24], [2.53, -7.66, 29.23], [0.99, -4.69, 29.22], [7.59, -5.36, 41.32], [-1.36, -2.79, 41.32], [5.32, -6.66, 41.33], [-3.6, -4.07, 39.77], [-2.1, -1.47, 39.16], [-0.61, -4.07, 38.64], [-2.85, -2.77, 36.95], [-2.85, -5.37, 36.95], [-0.61, -1.47, 36.95], [-0.61, -4.07, 35.27], [-3.6, -4.06, 34.7], [-2.1, -1.48, 34.14], [-4.36, -5.38, 32.49], [-4.34, -2.78, 32.43], [-2.1, -4.08, 32.4], [-2.11, -1.42, 30.74], [-0.65, -9.19, 30.27], [-3.53, -4.27, 29.59], [3.12, -7.95, 41.32], [-5.83, -5.39, 41.32], [0.86, -9.26, 41.33], [0.87, -1.47, 39.77], [-6.57, -4.07, 39.16], [-5.08, -6.67, 38.64], [-7.31, -5.37, 36.95], [1.62, -2.77, 36.95], [-5.08, -4.07, 36.95], [-5.08, -6.66, 35.27], [0.88, -1.46, 34.7], [-6.57, -4.07, 34.13], [0.14, -2.78, 32.46], [0.13, -0.18, 32.45], [2.34, -1.48, 32.41], [-6.59, -4.04, 30.74], [3.88, -6.61, 30.24], [0.99, -1.45, 29.4], [3.12, -2.76, 41.32], [3.11, -5.39, 41.32], [0.86, -4.06, 41.33], [0.87, -6.66, 39.77], [2.36, -4.07, 39.16], [3.85, -6.67, 38.64], [1.62, -5.37, 36.95], [1.62, -7.96, 36.95], [3.86, -4.07, 36.95], [3.86, -6.66, 35.27], [0.88, -6.67, 34.73], [2.37, -4.06, 34.15], [0.16, -7.96, 32.48], [0.13, -5.36, 32.49], [2.37, -6.63, 32.49], [2.38, -4.09, 30.75], [-5.11, -6.72, 30.23], [0.89, -6.68, 29.79], [-1.35, -5.36, 41.32], [-1.36, -7.99, 41.32], [-3.61, -6.66, 41.33], [5.34, -4.07, 39.77], [-2.1, -6.66, 39.16], [-0.61, -9.26, 38.64], [-2.85, -7.97, 36.95], [6.09, -5.37, 36.95], [-0.61, -6.66, 36.95], [-0.61, -9.26, 35.27], [5.33, -4.08, 34.72], [-2.11, -6.66, 34.17], [4.62, -5.37, 32.45], [4.6, -2.77, 32.48], [6.84, -4.06, 32.52], [-2.11, -6.74, 30.94], [-0.62, -4.05, 30.17], [5.31, -4.08, 29.63]], "largest_force_eV_per_A": 0.069}, "notes_on_the_results": {"warnings": ["The Fermi level has reached r²SCAN's own conduction band, whose carriers hold it back, so the barriers are less sure. The edges are read just behind the relaxed atoms.", "The joined cell has rearranged, moving an atom of O in Ag₂SeO₄ by 4.0 Å, and another search could end elsewhere.", "The crystals have begun to react or mix, and the values include that. These atoms have lost at least half of their shortest bonds to their own crystal, and are bonded to the other: 3 O of Ag₂SeO₄ (from Se to Hf), 4 O of Ag₂SeO₄ (from Se to W), 1 Ag of Ag₂SeO₄ (from O to W) and 1 Se of Ag₂SeO₄ (from O to W)."]}, "run_times": ["structure search with the learned potential PET-MAD and D3 (219 atoms): 877 s on 16 vCPUs (AMD EPYC).", "r²SCAN+rVV10 potentials and edges of a bulk crystal in our DFT code (14 atoms): 7 s on 16 vCPUs (AMD EPYC).", "HSE06 band edges of a bulk crystal in our DFT code (14 atoms): 20 s on 16 vCPUs (AMD EPYC).", "r²SCAN+rVV10 relaxation of a slab in our DFT code, 4 runs (72 to 219 atoms): 127 to 3,630 s each on 16 vCPUs (AMD EPYC, Intel Xeon).", "r²SCAN+rVV10 single point of a slab in our DFT code (219 atoms): 1,149 s on 60 vCPUs (Intel Xeon).", "r²SCAN+rVV10 single point of a slab in our DFT code, 2 runs (72 to 147 atoms): 145 to 237 s each on 16 vCPUs (AMD EPYC, Intel Xeon)."]}